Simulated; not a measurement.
{"material": "C2/m Al₂O₃(100) on I-42d CuInTe₂(001)", "family": "junctions of semiconductors and insulators", "design": {"substrate": "CuInTe2", "film": "Al2O3 C2/m", "fit": 1}, "method": "One abrupt interface between two stoichiometric slabs in vacuum, at 0 K, with the film strained to the substrate. Indices are on the axes of each space group's standard setting. Each crystal was relaxed beforehand in r²SCAN+rVV10 in VASP. The learned potential PET-MAD ranked its faces and endings, and with D3 chose the arrangement, and but for magnetic metals and some other magnets set the film's thinning and inner displacements and each slab's far face, which DFT holds as they are. r²SCAN+rVV10 in our DFT code (PAW, 480 eV, dipole correction) relaxed up to 6 Å on each side of the interface, and the same atoms of each slab alone, for up to three pairs of endings. The values are those of the pair with the highest work of separation less the cost of its two cuts, which is the potential's less what the bare slabs gain in DFT. Band edges are those of the unstrained bulk crystals in HSE06, plus any spin–orbit shift from r²SCAN in VASP, lined up by the atoms' potentials in each slab's middle, and followed to the interface along any field there.", "check_against_measurements": {"summary": "The valence offsets were compared with published measurements on 103 pairs, whatever face was measured, and the conduction offsets on 40, many of them derived from measured gaps. They were 0.91 and 0.93 eV off (root mean square). Half of the valence offsets were within 0.38 eV, but 19 missed by over 1 eV, and the worst by 3.9 eV. Sorted afterwards, those with a face that is said to be made neutral by a partly filled plane, or with a warning of a field, did no better than predicting no change, and those with a gap of over 6 eV were about 1.2 eV off. The work and the dipole are unchecked. About a fifth of the library was added after this comparison: most of its magnets, ordered alloys and semimetals, every crystal of over 24 atoms, and those with Pr, Nd or a noble gas.", "properties": {"valence offset": {"bar": "missed, with a mean error in a change of 0.92 eV, against a bar of 0.35 and 1.76 for predicting no change", "least_change_taken_as_resolved": "0.95 eV"}, "conduction offset": {"bar": "missed, with a mean error in a change of 0.70 eV, against a bar of 0.35 and 1.42 for predicting no change", "least_change_taken_as_resolved": "0.95 eV"}}}, "known_limit": "Our DFT code often warns that a k-mesh, which is shifted off Γ, lacks the crystal's symmetry. For 107 bulk crystals with that warning, the HSE06 gaps were within 0.1 eV of VASP's. Its effect on the slabs is untested.", "warnings": ["Nothing tests how far the two crystals would react in time, or whether this interface could be grown. Other faces, endings or oxygen contents can give very different values."], "caution": "Some of these results are doubtful; see the notes after them.", "substrate": {"formula": "CuInTe2", "space_group": "I-42d", "lattice_lengths_A": [6.209, 6.209, 12.407], "face": "(001)", "cells_in_the_ending": 1, "outer_planes_before_relaxing": "Te, CuIn at 1.6 Å (the cut goes through a plane of Te₂, and leaves it partly filled, with Te)", "on_the_relaxed_bare_face": "each element's outermost atom lies at a depth of 0.0 Å for Te, 2.0 Å for Cu and 2.1 Å for In", "hse06_gap_eV": 0.83, "r2scan_rvv10_gap_without_spin_orbit_coupling_eV": 0.46, "spin_orbit_coupling_included": true, "bare_ionisation_energy_eV": 5.65, "bare_electron_affinity_eV": 4.81}, "film": {"formula": "Al2O3", "space_group": "C2/m", "lattice_lengths_A": [11.754, 2.903, 5.61], "face": "(100)", "cells_in_the_ending": 1, "outer_planes_before_relaxing": "AlO₂, Al at 0.9 Å, O₂ at 2.0 Å", "on_the_relaxed_bare_face": "each element's outermost atom lies at a depth of 0.0 Å for O and 0.3 Å for Al", "note": "The lattice lengths are the unstrained crystal's, and the bare levels the strained film's.", "hse06_gap_eV": 6.64, "r2scan_rvv10_gap_without_spin_orbit_coupling_eV": 5.57, "spin_orbit_coupling_included": false, "bare_ionisation_energy_eV": 8.03, "bare_electron_affinity_eV": 1.4}, "fit": "5 cells of Al₂O₃(100) on 2 of CuInTe₂(001), with [011] along [100], in 77.1 Å² and 264 atoms; the film is strained by −1.0% and −4.3% in the plane and +2.7% along its normal", "values": {"valence_offset_eV": -2.4, "conduction_offset_eV": 3.41, "work_of_separation_J_per_m2": 0.17, "shortest_distance_across_A": 3.2, "interface_dipole_eV": -0.01, "alignment": "straddling (type I), with the lower conduction edge in CuInTe₂ and the higher valence edge in CuInTe₂"}, "standard_errors": {}, "definitions": {"valence_offset_eV": "The film's valence edge less the substrate's.", "conduction_offset_eV": "The film's conduction edge less the substrate's.", "work_of_separation_J_per_m2": "The energy to part the interface into two relaxed slabs, with the film still strained.", "shortest_distance_across_A": "The shortest distance between an atom of the substrate and one of the film.", "interface_dipole_eV": "How far joining raises the film's levels against the substrate's, from where a common vacuum level puts them."}, "search": ["the learned potential PET-MAD, with D3's dispersion, relaxed 32 placings, and has a work of separation of 0.14 J/m² for this one", "CuInTe₂ ends, before relaxing and in one cell of its face, in Te, CuIn at 1.6 Å (the cut goes through a plane of Te₂, and leaves it partly filled, with Te)", "Al₂O₃ ends, before relaxing and in one cell of its face, in AlO₂, Al at 0.9 Å, O₂ at 2.0 Å"], "other_endings": [], "bonding": "shortest distance across 3.20 Å (O–Te, the film's atom first); contacts within 1.17 times their covalent radii and 0.7 Å of both atoms' shortest: none", "structure": {"cell_A": [[6.209, 0.0, 0.0], [0.0, 12.418, 0.0], [0.0, 0.0, 64.0]], "symbols": "Te Cu In Te Te Cu In Te Te Cu In Te Te Cu In Te Te Cu In Te Te Cu In Te Te Cu In Te Te Cu In Te Te Cu In Te Te Cu In Te Te Cu In Te Te Cu In Te Te Cu In Te Te Cu In Te Te Cu In Te Te Cu In Te O O Al Al O O Al Al O O O O Al Al O O Al Al O O O O Al Al O O Al Al O O O O Al Al O O Al Al O O O O Al Al O O Al Al O O O O Al Al O O Al Al O O O O Al Al O O Al Al O O O O Al Al O O Al Al O O O O Al Al O O Al Al O O O O Al Al O O Al Al O O O O Al Al O O Al Al O O O O Al Al O O Al Al O O O O Al Al O O Al Al O O O O Al Al O O Al Al O O O O Al Al O O Al Al O O O O Al Al O O Al Al O O O O Al Al O O Al Al O O O O Al Al O O Al Al O O O O Al Al O O Al Al O O O O Al Al O O Al Al O O", "substrate_atoms": 64, "positions_from_the_learned_potential_A": [[1.67, 4.45, 6.95], [0.49, 3.67, 8.98], [2.63, 5.71, 9.07], [4.74, 4.44, 10.43], [1.56, 1.75, 10.38], [3.12, 3.09, 11.95], [0.0, 6.25, 12.0], [4.44, 1.55, 13.53], [1.76, 4.66, 13.53], [3.1, 6.21, 15.08], [6.21, 3.1, 15.08], [1.55, 1.34, 16.63], [4.66, 4.87, 16.63], [6.21, 6.21, 18.18], [3.1, 3.1, 18.18], [1.34, 4.66, 19.73], [4.87, 1.55, 19.73], [6.21, 3.1, 21.28], [3.1, 6.21, 21.28], [4.66, 4.44, 22.84], [1.55, 1.76, 22.84], [3.1, 3.1, 24.39], [6.21, 6.21, 24.39], [4.44, 1.55, 25.94], [1.76, 4.66, 25.94], [3.09, 6.2, 27.52], [6.21, 3.14, 27.46], [1.47, 1.34, 29.04], [4.63, 4.83, 29.09], [5.72, 0.53, 30.49], [3.61, 2.57, 30.41], [4.48, 1.21, 32.51], [1.67, 10.66, 6.95], [0.49, 9.88, 8.98], [2.63, 11.92, 9.07], [4.74, 10.65, 10.43], [1.56, 7.95, 10.38], [3.12, 9.3, 11.95], [0.0, 0.04, 12.0], [4.44, 7.76, 13.53], [1.76, 10.87, 13.53], [3.1, 12.42, 15.08], [6.21, 9.31, 15.08], [1.55, 7.55, 16.63], [4.66, 11.08, 16.63], [6.21, 12.42, 18.18], [3.1, 9.31, 18.18], [1.34, 10.87, 19.73], [4.87, 7.76, 19.73], [6.21, 9.31, 21.28], [3.1, 12.42, 21.28], [4.66, 10.65, 22.84], [1.55, 7.97, 22.84], [3.1, 9.31, 24.39], [6.21, 12.42, 24.39], [4.44, 7.76, 25.94], [1.76, 10.87, 25.94], [3.08, 12.41, 27.51], [0.0, 9.35, 27.46], [1.46, 7.54, 29.04], [4.64, 11.05, 29.05], [5.69, 6.74, 30.48], [3.57, 8.83, 30.39], [4.67, 7.7, 32.5], [2.09, 9.73, 57.05], [5.52, 8.34, 57.03], [5.05, 6.55, 56.78], [0.71, 9.04, 56.17], [1.34, 7.8, 55.1], [5.02, 6.53, 54.96], [4.43, 7.79, 53.93], [1.27, 7.76, 53.21], [5.79, 8.48, 53.11], [1.84, 9.6, 53.0], [1.41, 7.83, 51.23], [2.44, 11.46, 51.09], [1.99, 9.68, 51.05], [0.07, 7.18, 50.25], [5.7, 8.44, 49.21], [1.88, 9.62, 49.17], [2.54, 8.4, 48.14], [5.59, 8.37, 47.34], [5.14, 6.6, 47.29], [6.17, 10.22, 47.15], [5.73, 8.45, 45.37], [1.8, 9.58, 45.24], [1.35, 7.81, 45.19], [4.4, 7.79, 44.39], [5.06, 6.56, 43.35], [1.24, 7.74, 43.32], [0.66, 9.01, 42.28], [3.71, 8.99, 41.48], [2.02, 9.69, 41.43], [5.53, 8.35, 41.3], [5.1, 6.58, 39.52], [6.11, 10.19, 39.42], [5.67, 8.42, 39.32], [2.51, 8.39, 38.59], [1.92, 9.65, 37.57], [5.6, 8.38, 37.43], [4.99, 9.63, 36.36], [1.89, 9.63, 35.75], [0.17, 10.33, 35.5], [2.37, 11.42, 35.47], [0.85, 12.21, 57.05], [4.28, 10.82, 57.03], [3.8, 9.03, 56.78], [5.68, 11.52, 56.17], [0.1, 10.29, 55.1], [3.78, 9.02, 54.96], [3.19, 10.28, 53.93], [0.02, 10.25, 53.21], [4.55, 10.96, 53.11], [0.6, 12.09, 53.0], [0.17, 10.32, 51.23], [1.2, 1.52, 51.09], [0.75, 12.16, 51.05], [5.04, 9.66, 50.25], [4.46, 10.92, 49.21], [0.64, 12.1, 49.17], [1.3, 10.88, 48.14], [4.35, 10.86, 47.34], [3.9, 9.08, 47.29], [4.93, 0.29, 47.15], [4.49, 10.93, 45.37], [0.56, 12.07, 45.24], [0.11, 10.29, 45.19], [3.16, 10.27, 44.39], [3.82, 9.05, 43.35], [6.2, 10.23, 43.32], [5.62, 11.49, 42.28], [2.46, 11.47, 41.48], [0.77, 12.18, 41.43], [4.29, 10.83, 41.3], [3.86, 9.06, 39.52], [4.87, 0.26, 39.42], [4.43, 10.9, 39.32], [1.27, 10.87, 38.6], [0.68, 12.13, 37.57], [4.35, 10.86, 37.43], [3.74, 12.11, 36.37], [0.65, 12.11, 35.75], [5.13, 0.38, 35.5], [1.12, 1.48, 35.47], [5.82, 2.28, 57.05], [3.04, 0.89, 57.03], [2.56, 11.52, 56.78], [4.43, 1.59, 56.17], [5.07, 0.35, 55.1], [2.54, 11.5, 54.96], [1.95, 0.34, 53.93], [4.99, 0.31, 53.21], [3.31, 1.02, 53.11], [5.57, 2.15, 53.0], [5.13, 0.38, 51.23], [6.16, 4.01, 51.09], [5.72, 2.23, 51.05], [3.8, 12.14, 50.25], [3.22, 0.99, 49.21], [5.6, 2.17, 49.17], [0.06, 0.95, 48.14], [3.1, 0.92, 47.34], [2.66, 11.56, 47.29], [3.69, 2.77, 47.15], [3.25, 0.99, 45.37], [5.52, 2.13, 45.24], [5.08, 0.36, 45.19], [1.92, 0.34, 44.39], [2.58, 11.53, 43.35], [4.96, 0.29, 43.32], [4.38, 1.56, 42.28], [1.22, 1.53, 41.48], [5.74, 2.24, 41.43], [3.04, 0.9, 41.3], [2.61, 11.55, 39.53], [3.63, 2.74, 39.41], [3.19, 0.97, 39.32], [0.02, 0.94, 38.59], [5.64, 2.19, 37.56], [3.11, 0.93, 37.43], [2.5, 2.18, 36.36], [5.62, 2.19, 35.73], [3.89, 2.88, 35.5], [6.09, 3.97, 35.47], [4.57, 4.76, 57.05], [1.8, 3.37, 57.03], [1.32, 1.58, 56.78], [3.19, 4.07, 56.17], [3.83, 2.84, 55.1], [1.29, 1.57, 54.96], [0.71, 2.83, 53.93], [3.75, 2.8, 53.21], [2.07, 3.51, 53.11], [4.32, 4.64, 53.0], [3.89, 2.87, 51.23], [4.92, 6.49, 51.09], [4.47, 4.71, 51.05], [2.56, 2.21, 50.25], [1.97, 3.47, 49.21], [4.36, 4.65, 49.17], [5.02, 3.43, 48.14], [1.86, 3.41, 47.34], [1.41, 1.63, 47.29], [2.44, 5.26, 47.15], [2.01, 3.48, 45.37], [4.28, 4.62, 45.24], [3.83, 2.84, 45.19], [0.67, 2.82, 44.39], [1.33, 1.6, 43.35], [3.72, 2.78, 43.32], [3.14, 4.04, 42.28], [6.19, 4.02, 41.48], [4.5, 4.72, 41.43], [1.8, 3.38, 41.3], [1.37, 1.61, 39.52], [2.39, 5.22, 39.42], [1.94, 3.45, 39.32], [4.99, 3.42, 38.59], [4.4, 4.68, 37.57], [1.87, 3.41, 37.42], [1.26, 4.66, 36.35], [4.37, 4.66, 35.75], [2.66, 5.36, 35.5], [4.86, 6.46, 35.48], [3.33, 7.24, 57.05], [0.56, 5.86, 57.03], [0.08, 4.07, 56.78], [1.95, 6.55, 56.17], [2.59, 5.32, 55.1], [0.05, 4.05, 54.96], [5.67, 5.31, 53.93], [2.51, 5.28, 53.21], [0.83, 5.99, 53.11], [3.08, 7.12, 53.0], [2.65, 5.35, 51.23], [3.68, 8.97, 51.09], [3.23, 7.2, 51.05], [1.31, 4.69, 50.25], [0.73, 5.95, 49.21], [3.12, 7.13, 49.17], [3.78, 5.91, 48.14], [0.62, 5.89, 47.34], [0.17, 4.11, 47.29], [1.2, 7.74, 47.15], [0.77, 5.96, 45.37], [3.04, 7.1, 45.24], [2.59, 5.32, 45.19], [5.64, 5.3, 44.39], [0.09, 4.08, 43.35], [2.48, 5.26, 43.32], [1.9, 6.52, 42.28], [4.95, 6.5, 41.48], [3.26, 7.21, 41.43], [0.56, 5.87, 41.3], [0.13, 4.09, 39.52], [1.14, 7.71, 39.42], [0.7, 5.93, 39.32], [3.75, 5.91, 38.59], [3.16, 7.16, 37.56], [0.63, 5.89, 37.43], [0.02, 7.15, 36.37], [3.13, 7.15, 35.74], [1.41, 7.84, 35.5], [3.61, 8.94, 35.48]], "relaxed_positions_A": [[1.67, 4.45, 6.95], [0.49, 3.67, 8.98], [2.63, 5.71, 9.07], [4.74, 4.44, 10.43], [1.56, 1.75, 10.38], [3.12, 3.09, 11.95], [0.0, 6.25, 12.0], [4.44, 1.55, 13.53], [1.76, 4.66, 13.53], [3.1, 6.21, 15.08], [6.21, 3.1, 15.08], [1.55, 1.34, 16.63], [4.66, 4.87, 16.63], [6.21, 6.21, 18.18], [3.1, 3.1, 18.18], [1.34, 4.66, 19.73], [4.87, 1.55, 19.73], [6.21, 3.1, 21.28], [3.1, 6.21, 21.28], [4.66, 4.44, 22.84], [1.55, 1.76, 22.84], [3.1, 3.1, 24.39], [6.21, 6.21, 24.39], [4.44, 1.55, 25.94], [1.76, 4.66, 25.94], [3.08, 6.21, 27.5], [6.2, 3.15, 27.47], [1.47, 1.35, 29.03], [4.62, 4.85, 29.08], [5.73, 0.54, 30.46], [3.59, 2.61, 30.43], [4.49, 1.22, 32.5], [1.67, 10.66, 6.95], [0.49, 9.88, 8.98], [2.63, 11.92, 9.07], [4.74, 10.65, 10.43], [1.56, 7.95, 10.38], [3.12, 9.3, 11.95], [0.0, 0.04, 12.0], [4.44, 7.76, 13.53], [1.76, 10.87, 13.53], [3.1, 12.42, 15.08], [6.21, 9.31, 15.08], [1.55, 7.55, 16.63], [4.66, 11.08, 16.63], [6.21, 12.42, 18.18], [3.1, 9.31, 18.18], [1.34, 10.87, 19.73], [4.87, 7.76, 19.73], [6.21, 9.31, 21.28], [3.1, 12.42, 21.28], [4.66, 10.65, 22.84], [1.55, 7.97, 22.84], [3.1, 9.31, 24.39], [6.21, 12.42, 24.39], [4.44, 7.76, 25.94], [1.76, 10.87, 25.94], [3.07, 12.42, 27.5], [-0.01, 9.35, 27.47], [1.47, 7.54, 29.04], [4.63, 11.07, 29.06], [5.7, 6.74, 30.45], [3.56, 8.84, 30.42], [4.68, 7.68, 32.5], [2.09, 9.73, 57.07], [5.53, 8.34, 57.04], [5.05, 6.55, 56.8], [0.71, 9.04, 56.19], [1.34, 7.8, 55.12], [5.02, 6.53, 54.97], [4.43, 7.79, 53.95], [1.27, 7.76, 53.23], [5.79, 8.47, 53.13], [1.84, 9.6, 53.02], [1.41, 7.83, 51.24], [2.44, 11.46, 51.11], [1.99, 9.68, 51.06], [0.07, 7.18, 50.26], [5.7, 8.44, 49.22], [1.88, 9.62, 49.19], [2.54, 8.39, 48.15], [5.59, 8.37, 47.35], [5.14, 6.6, 47.31], [6.17, 10.22, 47.17], [5.73, 8.44, 45.39], [1.8, 9.58, 45.25], [1.35, 7.81, 45.21], [4.4, 7.79, 44.41], [5.06, 6.56, 43.37], [1.24, 7.74, 43.33], [0.66, 9.01, 42.3], [3.71, 8.98, 41.5], [2.02, 9.69, 41.45], [5.53, 8.35, 41.31], [5.1, 6.58, 39.53], [6.11, 10.19, 39.41], [5.67, 8.42, 39.32], [2.51, 8.39, 38.59], [1.92, 9.65, 37.57], [5.6, 8.38, 37.43], [4.99, 9.63, 36.36], [1.89, 9.63, 35.74], [0.17, 10.33, 35.51], [2.37, 11.42, 35.48], [0.85, 12.21, 57.07], [4.28, 10.82, 57.04], [3.8, 9.03, 56.8], [5.68, 11.52, 56.19], [0.1, 10.29, 55.12], [3.78, 9.02, 54.97], [3.19, 10.28, 53.95], [0.03, 10.25, 53.23], [4.55, 10.96, 53.13], [0.6, 12.08, 53.02], [0.17, 10.32, 51.24], [1.2, 1.52, 51.11], [0.75, 12.16, 51.06], [5.04, 9.66, 50.26], [4.46, 10.92, 49.22], [0.64, 12.1, 49.19], [1.3, 10.88, 48.15], [4.35, 10.86, 47.35], [3.9, 9.08, 47.31], [4.93, 0.29, 47.17], [4.49, 10.93, 45.39], [0.56, 12.07, 45.25], [0.11, 10.29, 45.21], [3.16, 10.27, 44.41], [3.82, 9.05, 43.37], [6.2, 10.23, 43.33], [5.62, 11.49, 42.3], [2.46, 11.47, 41.5], [0.77, 12.17, 41.45], [4.29, 10.83, 41.31], [3.86, 9.06, 39.53], [4.87, 0.26, 39.41], [4.43, 10.9, 39.32], [1.27, 10.87, 38.6], [0.68, 12.13, 37.57], [4.35, 10.86, 37.43], [3.74, 12.11, 36.37], [0.66, 12.12, 35.75], [5.14, 0.38, 35.52], [1.13, 1.48, 35.48], [5.82, 2.28, 57.07], [3.04, 0.89, 57.04], [2.56, 11.51, 56.8], [4.43, 1.59, 56.19], [5.07, 0.35, 55.12], [2.54, 11.5, 54.97], [1.95, 0.34, 53.95], [4.99, 0.31, 53.23], [3.31, 1.02, 53.13], [5.57, 2.15, 53.02], [5.13, 0.38, 51.24], [6.16, 4.0, 51.11], [5.72, 2.23, 51.06], [3.8, 12.14, 50.26], [3.22, 0.99, 49.22], [5.6, 2.17, 49.19], [0.06, 0.94, 48.15], [3.1, 0.92, 47.35], [2.66, 11.56, 47.31], [3.69, 2.77, 47.17], [3.25, 0.99, 45.39], [5.52, 2.13, 45.25], [5.08, 0.36, 45.21], [1.92, 0.34, 44.41], [2.58, 11.53, 43.37], [4.96, 0.29, 43.33], [4.38, 1.55, 42.3], [1.22, 1.53, 41.5], [5.74, 2.24, 41.45], [3.05, 0.9, 41.31], [2.62, 11.55, 39.53], [3.63, 2.74, 39.41], [3.19, 0.97, 39.32], [0.02, 0.94, 38.59], [5.65, 2.2, 37.56], [3.11, 0.93, 37.43], [2.5, 2.18, 36.37], [5.62, 2.19, 35.72], [3.89, 2.88, 35.52], [6.09, 3.98, 35.47], [4.57, 4.76, 57.07], [1.8, 3.37, 57.04], [1.32, 1.58, 56.8], [3.19, 4.07, 56.19], [3.83, 2.83, 55.12], [1.29, 1.57, 54.97], [0.71, 2.82, 53.95], [3.75, 2.8, 53.23], [2.07, 3.51, 53.13], [4.32, 4.63, 53.02], [3.89, 2.87, 51.24], [4.92, 6.49, 51.11], [4.47, 4.71, 51.06], [2.56, 2.21, 50.26], [1.98, 3.47, 49.22], [4.36, 4.65, 49.19], [5.02, 3.43, 48.15], [1.86, 3.41, 47.35], [1.41, 1.63, 47.31], [2.44, 5.25, 47.17], [2.01, 3.48, 45.39], [4.28, 4.62, 45.25], [3.83, 2.84, 45.21], [0.67, 2.82, 44.41], [1.33, 1.6, 43.37], [3.72, 2.78, 43.33], [3.14, 4.04, 42.3], [6.19, 4.02, 41.5], [4.5, 4.72, 41.45], [1.8, 3.38, 41.31], [1.37, 1.61, 39.53], [2.39, 5.22, 39.41], [1.95, 3.45, 39.32], [4.99, 3.42, 38.59], [4.4, 4.68, 37.57], [1.86, 3.41, 37.43], [1.26, 4.66, 36.36], [4.38, 4.66, 35.74], [2.66, 5.36, 35.5], [4.86, 6.46, 35.49], [3.33, 7.24, 57.07], [0.56, 5.86, 57.04], [0.08, 4.06, 56.8], [1.95, 6.55, 56.19], [2.59, 5.32, 55.12], [0.05, 4.05, 54.97], [5.67, 5.31, 53.95], [2.51, 5.28, 53.23], [0.83, 5.99, 53.13], [3.08, 7.12, 53.02], [2.65, 5.35, 51.24], [3.68, 8.97, 51.11], [3.23, 7.19, 51.06], [1.31, 4.69, 50.26], [0.73, 5.95, 49.22], [3.12, 7.13, 49.19], [3.78, 5.91, 48.15], [0.62, 5.89, 47.35], [0.17, 4.11, 47.31], [1.2, 7.74, 47.17], [0.77, 5.96, 45.39], [3.04, 7.1, 45.25], [2.59, 5.32, 45.21], [5.64, 5.3, 44.41], [0.09, 4.08, 43.37], [2.48, 5.26, 43.33], [1.9, 6.52, 42.3], [4.95, 6.5, 41.5], [3.26, 7.21, 41.45], [0.56, 5.87, 41.31], [0.13, 4.09, 39.53], [1.14, 7.71, 39.41], [0.7, 5.93, 39.32], [3.75, 5.91, 38.59], [3.16, 7.16, 37.56], [0.63, 5.89, 37.43], [0.03, 7.15, 36.37], [3.13, 7.15, 35.73], [1.41, 7.84, 35.5], [3.61, 8.94, 35.49]], "largest_force_eV_per_A": 0.042}, "notes_on_the_results": {"warnings": ["CuInTe₂'s bare levels, and so the dipole, are those of its partly filled plane, and may be far from a real surface's. So may the line-up, where the crystals hardly bond."]}, "run_times": ["structure search with the learned potential PET-MAD and D3 (264 atoms): 739 s on 16 vCPUs (AMD EPYC).", "r²SCAN+rVV10 potentials and edges of a bulk crystal in our DFT code, 2 runs (8 to 10 atoms): 5 to 7 s each on 16 vCPUs (AMD EPYC, Intel Xeon).", "HSE06 band edges of a bulk crystal in our DFT code, 2 runs (8 to 10 atoms): 14 to 27 s each on 16 vCPUs (AMD EPYC, Intel Xeon).", "r²SCAN+rVV10 relaxation of a slab in our DFT code, 3 runs (64 to 264 atoms): 124 to 1,068 s each on 16 vCPUs (AMD EPYC).", "r²SCAN+rVV10 single point of a slab in our DFT code, 3 runs (64 to 264 atoms): 44 to 720 s each on 16 vCPUs (AMD EPYC, Intel Xeon)."]}